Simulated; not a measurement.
{"formula": "Sc10PdAg3", "space_group": "P6_3/mmc", "property": "plasma frequency and Fermi velocity", "method": {"name": "r²SCAN", "program": "The DFT code and BoltzTraP2 26.3.1", "known_error": "In our tests on 28 metals, its plasma frequencies missed the measured ones by 13% in the median and were mostly too high, most of all in the magnets Fe and FeSn, at 1.7 and 2.6 times the measured."}, "notes": ["BoltzTraP2 interpolated the bands from 96 irreducible k-points. The sums over the Fermi surface are at 300 K, without spin–orbit coupling. The plasma frequency is Drude's, unscreened. All electrons are taken to have one mean free path λ, which isn't calculated. Correlations that make electrons heavier are left out."], "structure": {"cell": {"a": 8.855, "c": 8.998}, "sites": [["Sc", "2a", 0, 0, 0], ["Sc", "6h", 0.5428, 0.0856, 0.25], ["Sc", "12k", 0.2056, 0.4112, 0.0558], ["Pd", "2c", "1/3", "2/3", 0.25], ["Ag", "6h", 0.8844, 0.7688, 0.25]], "relaxed_in": "r²SCAN", "starting_structure": "a guess, made by putting other elements into another crystal's structure, and relaxing or resizing it with learned potentials"}, "values": {"plasma_frequency_eV": 1.4, "rms_fermi_velocity_1e5_m_per_s": 1.86, "resistivity_times_mean_free_path_1e-16_ohm_m2": 49.6, "lowest_plasma_frequency_eV": 0.83, "highest_plasma_frequency_eV": 2.12, "resistivity_times_mean_free_path_along_best_axis_1e-16_ohm_m2": 22.3, "resistivity_times_mean_free_path_along_worst_axis_1e-16_ohm_m2": 127}, "ground_state": {"method": "r²SCAN", "program": "dft", "energy_above_hull_meV_per_atom": 0, "magnetic_order": "none"}, "notes_on_the_results": {"notes": ["The plasma frequency is 0.83 eV in the ab plane and 2.12 along c, with a root mean square of 1.40. On their own k-mesh, these sums have 0.47 states per eV and atom at the Fermi level.", "The resistivity times λ is 127 × 10⁻¹⁶ Ω m² in the ab plane and 22.3 along c, with a harmonic mean of 49.6."]}, "run_times": {"this_property": ["r²SCAN single point with band energies, 5 runs (28 atoms, 5×5×5 k-mesh): from 20 s (bands at 24 k-points) to 3.4 min (bands at 320 k-points) on 16 vCPUs, summing to 6.8 min.", "BoltzTraP2, band interpolation and Boltzmann transport, 3 runs (28 atoms): from 3 s (19 bands, 24 irreducible k-points) to 4 s (18 bands, 50 irreducible k-points) on 4 vCPUs (AMD EPYC), summing to 10 s.", "Together these used 1.8 vCPU-hours."]}}